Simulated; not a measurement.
{"formula": "RhNb3(PO4)6", "space_group": "R3", "property": "effective masses", "method": {"name": "r²SCAN without spin–orbit coupling or phonons, as the bare bands' conductivity masses, averaged over each edge's carriers at 300 K", "program": "The DFT code and BoltzTraP2 26.3.1"}, "notes": ["A carrier's mass is the harmonic mean over directions.", "The distance to the next band is the least at one k-point, among the states within 0.1 eV of the edge.", "A density-of-states mass gives the effective density of states at 300 K, and can lie under the conductivity mass where a band isn't parabolic.", "Values are capped at 50 mₑ. A heavier mass is only rough, and the interpolation's noise can make it far too light.", "Coordinates of k are in the reciprocal axes of the conventional cell.", "The remaining notes are on the crystal's structure and ground state.", "In our tests on compounds of Rh, Ir, Pd, Pt or Au with oxygen or a halogen, the gap in r²SCAN was typically 30 to 50% narrower than HSE06's, which may itself be too wide."], "caution": "Some of these results are doubtful; see the notes after them.", "values": {"electron_mass_mₑ": 6.4, "electron_masses_by_direction_mₑ": {"in the ab plane": 7.0, "along c": 5.6}, "electron_density_of_states_mass_mₑ": 8.4, "effective_density_of_conduction_states_at_300_K_per_cm3": 6.1e+20, "conduction_bottom_at": "zone-boundary point k = (0, 0.5, 1)", "distance_to_the_next_conduction_band_eV": 0.0, "hole_mass_mₑ": "over 50", "hole_masses_by_direction_mₑ": {"in the ab plane": "over 50", "along c": "over 50"}, "hole_density_of_states_mass_mₑ": 33, "effective_density_of_valence_states_at_300_K_per_cm3": 4.8e+21, "valence_top_at": "Γ", "distance_to_the_next_valence_band_eV": 0.0}, "structure": {"cell": {"a": 8.567, "c": 22.302}, "sites": [["Rh", "3a", 0, 0, 0.0021], ["Nb", "3a", 0, 0, 0.217], ["Nb", "3a", 0, 0, 0.4987], ["Nb", "3a", 0, 0, 0.7131], ["P", "9b", 0.0056, 0.2798, 0.1044], ["P", "9b", 0.0082, 0.7183, 0.6076], ["O", "9b", 0.001, 0.8131, 0.2661], ["O", "9b", 0.0073, 0.8185, 0.5504], ["O", "9b", 0.0586, 0.2168, 0.7595], ["O", "9b", 0.0746, 0.2202, 0.0524], ["O", "9b", 0.1466, 0.4786, 0.1162], ["O", "9b", 0.1588, 0.4743, 0.8293], ["O", "9b", 0.1774, 0.7163, 0.3271], ["O", "9b", 0.1909, 0.7384, 0.6143]], "relaxed_in": "r²SCAN", "starting_structure": "a guess, made by putting other elements into another crystal's structure, and relaxing or resizing it with learned potentials"}, "ground_state": {"method": "r²SCAN", "program": "dft", "energy_above_hull_meV_per_atom": 0, "magnetic_order": "none"}, "notes_on_the_results": {"notes": ["The valence band comes within 0.02 eV of its top at the zone-boundary point k = (0, 0.5, 1) too.", "Holes, whose edge lies at Γ: 340 mₑ in the ab plane and 130 along c, with a harmonic mean of 220. Their band comes within 0.02 eV of that edge at the zone-boundary point k = (0, 0.5, 1), where the gap counts as direct. Their density-of-states mass, with all bands and valleys, is 33.0 mₑ. At the edge's own wavevector, the next band lies 0.05 eV lower. Among the states within 0.1 eV of the edge, that vertical distance falls to zero.", "With spin–orbit coupling the valence top is at a point near k = (0.08, 0.08, 1), so the holes' masses may differ from these."], "on_the_method": {"known_error": "We have no test on bands as narrow as its electrons' and holes', whose masses depend strongly on the functional, and whose real carriers often hop as small polarons."}}, "run_times": {"this_property": ["r²SCAN single point with band energies, 5 runs (34 atoms, 25 k-points): from 11 s (bands at 13 k-points) to 2.0 min (bands at 320 k-points) on 16 vCPUs (AMD EPYC), summing to 5.5 min.", "r²SCAN single point with band energies (34 atoms, 25 k-points, bands at 1 k-point): 15 s on 4 vCPUs (AMD EPYC).", "BoltzTraP2, band interpolation and Boltzmann transport (34 atoms, 9 bands, 185 irreducible k-points): 6 s on 4 vCPUs (AMD EPYC).", "Together these used 90 vCPU-minutes."]}}